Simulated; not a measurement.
{"subject": "Diffusion of Ta in place of Al, with one Al vacancy, along the coincidence interface of Al3Sc(111) with O-terminated α-quartz SiO2(0001)", "series": ["Vacancies, alone or with a guest, diffusing along the coincidence interface of Al3Sc(111) with O-terminated α-quartz SiO2(0001), in which the moving element changes", "Diffusion of Ta in place of Al, with one Al vacancy, along interfaces of Al3Sc (L12), in which the liner or cap changes"], "method": "Plane-wave PAW r²SCAN, at a cutoff of 540 eV, with no spin–orbit coupling, zero-point energy, tunnelling or entropy. The periodic cell has 148 sites and one defect, 10.0 Å from its images. Its size is fixed, as are the atoms at its second interface, 15.5 Å away through the Al3Sc and 10.6 Å on the other side. The perfect crystal's cell has 108 sites, and meshes that are about as dense. A learned potential proposed the defect's forms and the hops between them, some of several atoms at once, from 4.5 Å into the Al3Sc, where heights are negative, to 1.0 Å beyond the interface. The guest wasn't tried on the sites of the SiO2 or inside that, where it may lie lower. An optimiser of ours then relaxed on r²SCAN's forces the forms that might be lowest, and the forms and saddles of the lowest routes, aiming at 0.03 eV/Å, on 4 k-points and with a Gaussian smearing of 0.25 eV. Those runs had no spin. It passed by those of the host's hops that the potential, corrected by the case's DFT results, put about 0.3 eV or more under their route's top. For some lesser hop it found only a path that stays under the route's top, and no saddle. Hops in which atoms pass from site to site in a ring round the cell, or that take an antisite about half its width from the rest of the defect, were left out. Each relaxed hop was traced from end to end, in steps that move no atom by more than about 1 Å, so a short one may have no points but its ends and its top. No frequencies were calculated. Each energy is a single point on 27 k-points, with a search for lower electronic states, extrapolated from a smearing of 0.15 eV. There the program solves a few k-points and interpolates to the rest, and the search's trials take a coarser mesh. The other methods are such single points on r²SCAN's deciding structures, on 27 k-points, scaled to their own volume of Al3Sc: PBEsol (510 eV, lengths × 0.9961) and RPBE (510 eV, lengths × 1.0128). Lengths, charges and moments are r²SCAN's. A route is a chain of hops that carries Ta on without end, at least partly along the named direction, and its migration barrier is its highest point over that defect's lowest form. A guest and its vacancy or extra atom travel together, within about half the cell's width, so routes on which they part are left out. Of the host's atoms only Al was sent from site to site, so forms and routes with antisites weren't sought, though any that turned up count. They could raise or lower the barrier. Each migration barrier counts from the lowest state in its own cell, so where the interface binds the mover it can have a higher one than the crystal and still carry more.", "known_errors": "In random cases without a gap, a second search, twice as hard and on another potential, changed the easiest direction's value by 0.03 eV on average (2% of the mean value), and by over 0.1 eV in 4 of 32, and the other direction's by 0.02 eV on average (1% of the mean value), and by over 0.1 eV in 3 of 32. In tests, mostly of metals' grain boundaries, a new search in a cell of about twice the area changed the easiest direction's value by 0.15 eV on average (8% of the mean value), and by over 0.1 eV in 7 of 12, and the other direction's by 0.13 eV on average (6% of the mean value), and by over 0.1 eV in 3 of 11. One ordered boundary or interface at 0 K isn't a real one, which is more disordered and has many routes. ", "lab_check": "This sort missed its lab check, of activation energies along wires' interfaces. Differences between liners or caps were off by 0.39 eV, or 128% of their measured size. Real liners and caps are often amorphous, and ours are crystals.", "clean_interface": {"method": "r²SCAN", "surface_cells_of_wire_and_partner": [3, 4], "angle_between_their_shortest_lattice_vectors_deg": 30.0, "wire_strain_percent": 0, "partner_principal_strains_percent": [1.7, 1.7], "wire_thickness_A": 15.5, "partner_thickness_A": 10.6, "wire_atoms_in_a_full_layer": 12, "wire_atoms_added_at_the_interface": 8, "wires_outer_layers": [{"atoms": 8, "spacing_from_the_partners_first_layer_A": 1.27}], "pairs_across_the_interface": {"Al-O": {"shortest_A": 1.75, "within_2.24_A": {"pairs_per_nm2": 10.4, "mean_A": 1.86}}, "Al-Si": {"shortest_A": 2.98}, "Sc-O": {"shortest_A": 2.05, "within_2.83_A": {"pairs_per_nm2": 6.9, "mean_A": 2.21}}, "Sc-Si": {"shortest_A": 3.06, "within_3.37_A": {"pairs_per_nm2": 2.3, "mean_A": 3.07}}}, "work_of_parting_one_layer_within_the_wire_J_m2": 2.08, "partner": "Every layer of it has distorted, by 0.23 to 0.9 Å.", "found_by": "learned potentials' searches over translations and the number of the wire's formula units, with the lowest forms relaxed in r²SCAN. The orientation and termination were chosen, and the interface was kept sharp."}, "in_the_perfect_crystal": [{"defect": "Ta in place of Al, with one Al vacancy", "searched": {"PET-MAD": {"starts": 30, "forms": 9, "paths": 18}, "r²SCAN": {"forms": 2, "paths": 1}}, "forms": [{"form": "A", "Ta": {"neighbours_A": {"Al": [2.82, 2.82, 2.82, 2.82, 2.82, 2.82, 2.84, 2.84], "Sc": [2.93, 2.93, 2.96, 2.96]}, "next_atom_beyond_those_A": 4.06, "Voronoi_volume_A3": 16.6, "from_the_nearest_Al_site_A": 0.01, "Bader_charge_e": -0.71}, "emptiest_Al_site_before_it_was_emptied": {"neighbours_A": {"Sc": [2.89, 2.89, 2.89, 2.89], "Al": [2.89, 2.89, 2.89, 2.89, 2.89, 2.89, 2.89, 2.89]}, "next_atom_beyond_those_A": 4.09, "Voronoi_volume_A3": 17.1}, "nearest_atom_to_that_site_now_A": 2.86, "Ta_to_that_A": 4.07, "over_the_lowest_form_eV": {"r²SCAN": 0.0}}, {"form": "B", "Ta": {"neighbours_A": {"Al": [2.8, 2.8, 2.83, 2.84, 2.86, 2.87, 2.87], "Sc": [2.94, 2.94, 2.96, 2.96]}, "next_atom_beyond_those_A": 3.93, "Voronoi_volume_A3": 18.4, "from_the_nearest_Al_site_A": 0.09, "Bader_charge_e": -0.64}, "emptiest_Al_site_before_it_was_emptied": {"neighbours_A": {"Sc": [2.89, 2.89, 2.89, 2.89], "Al": [2.89, 2.89, 2.89, 2.89, 2.89, 2.89, 2.89, 2.89]}, "next_atom_beyond_those_A": 4.09, "Voronoi_volume_A3": 17.1}, "nearest_atom_to_that_site_now_A": 2.81, "Ta_to_that_A": 2.81, "over_the_lowest_form_eV": {"r²SCAN": 0.58}}], "main_hops": [{"hop": 1, "between_forms": ["B", "B"], "atoms_that_move_A": [["Ta", 2.73]], "Ta_at_the_top": {"neighbours_A": {"Al": [2.62, 2.62, 3.0, 3.0, 3.15, 3.15], "Sc": [2.77, 2.77]}, "next_atom_beyond_those_A": 3.73, "Voronoi_volume_A3": 21.4, "Bader_charge_e": -0.91, "moment_muB": 0.52}, "top_over_its_two_ends_eV": {"r²SCAN": [0.98, 0.98]}, "top_over_the_lowest_form_eV": {"r²SCAN": 1.56}}], "lowest_route_in_any_direction": {"hops_in_a_repeat": 6, "repeat_A": 4.09, "highest_hop": 1, "migration_barrier_eV": {"r²SCAN": 1.56, "PBEsol": 1.5, "RPBE": 1.52}}}], "at_the_interface": [{"defect": "Ta in place of Al, with one Al vacancy", "searched": {"PET-MAD": {"starts": 242, "forms": 298, "paths": 391}, "r²SCAN": {"forms": 42, "paths": 9, "further_tops_looked_at": 17}}, "forms": [{"form": "A", "Ta": {"height_A": -2.8, "neighbours_A": {"Al": [2.68, 2.69, 2.83, 2.83, 2.88, 2.9, 3.0, 3.07, 3.42], "Sc": [2.95, 2.95, 3.14]}, "next_atom_beyond_those_A": 4.05, "Voronoi_volume_A3": 17.8, "from_the_nearest_Al_site_A": 0.18}, "emptiest_Al_site_before_it_was_emptied": {"height_A": -0.8, "neighbours_A": {"O": [1.89]}, "next_atom_beyond_those_A": 2.56, "Voronoi_volume_A3": 19.0}, "nearest_atom_to_that_site_now_A": 2.29, "Ta_to_that_A": 4.43, "over_the_lowest_form_eV": {"r²SCAN": 0.0}}, {"form": "B", "Ta": {"height_A": -2.84, "neighbours_A": {"Al": [2.65, 2.79, 2.79, 2.83, 2.83, 2.85, 2.95, 2.99], "Sc": [2.91, 2.95, 3.13]}, "next_atom_beyond_those_A": 3.8, "Voronoi_volume_A3": 17.5, "from_the_nearest_Al_site_A": 0.06}, "emptiest_Al_site_before_it_was_emptied": {"height_A": -0.8, "neighbours_A": {"O": [1.89]}, "next_atom_beyond_those_A": 2.56, "Voronoi_volume_A3": 19.0}, "nearest_atom_to_that_site_now_A": 2.23, "Ta_to_that_A": 4.39, "over_the_lowest_form_eV": {"r²SCAN": 0.07}}, {"form": "C", "Ta": {"height_A": -1.2, "neighbours_A": {"O": [2.1, 2.17]}, "next_atom_beyond_those_A": 2.6, "Voronoi_volume_A3": 17.1, "from_the_nearest_Al_site_A": 0.84}, "emptiest_Al_site_before_it_was_emptied": {"height_A": -0.95, "neighbours_A": {"O": [1.94]}, "next_atom_beyond_those_A": 2.59, "Voronoi_volume_A3": 16.2}, "nearest_atom_to_that_site_now_A": 2.02, "Ta_to_that_A": 2.02, "over_the_lowest_form_eV": {"r²SCAN": 1.49}}, {"form": "D", "Ta": {"height_A": -3.04, "neighbours_A": {"Al": [2.57, 2.79, 2.79, 2.84, 2.89, 2.89, 2.91, 2.94], "Sc": [2.88, 2.96, 2.97]}, "next_atom_beyond_those_A": 3.84, "Voronoi_volume_A3": 17.3, "from_the_nearest_Al_site_A": 0.21}, "emptiest_Al_site_before_it_was_emptied": {"height_A": -0.95, "neighbours_A": {"O": [1.94]}, "next_atom_beyond_those_A": 2.59, "Voronoi_volume_A3": 16.2}, "nearest_atom_to_that_site_now_A": 2.15, "Ta_to_that_A": 4.08, "host_atoms_well_off_their_sites": 1, "over_the_lowest_form_eV": {"r²SCAN": 2.03}}], "main_hops": [{"hop": 1, "between_forms": ["D", "C"], "atoms_that_move_A": [["Ta", 2.46], ["Al", 2.25], ["O", 0.84]], "Ta_at_the_top": {"height_A": -2.04, "neighbours_A": {"O": [2.33], "Al": [2.61, 2.64, 2.66, 2.7]}, "next_atom_beyond_those_A": 2.99, "Voronoi_volume_A3": 19.0}, "top_over_its_two_ends_eV": {"r²SCAN": [1.32, 1.87]}, "top_over_the_lowest_form_eV": {"r²SCAN": 3.36}}], "lowest_route_along_[10-1]": {"highest_hop": 1}, "lowest_route_along_[-12-1]": {"highest_hop": 1}}], "result": {"in the perfect crystal": {"migration_barrier_eV": {"r²SCAN": 1.56, "PBEsol": 1.5, "RPBE": 1.52}}, "easiest_top_over_the_lowest_state_in_the_perfect_crystal_eV": {"r²SCAN": 0.99, "PBEsol": 1.09, "RPBE": 0.97}, "with_the_segregation_energy_counted": {"about": "That difference plus the segregation energy is the change in the activation energy of the flux that this defect carries, while it's dilute and in equilibrium with the perfect crystal. A strongly bound one soon fills its sites, and then gains less. Another defect may carry more."}, "log10_rates": {"about": "The common logarithm of (kT/h) exp(−E/kT), per second, with that migration barrier as E. The prefactor is assumed, and entropies and correlation are left out, so it may be off by a few powers of ten. It's for a defect that is already there.", "at_100_C": {"perfect crystal": {"r²SCAN": -8.2, "PBEsol": -7.4, "RPBE": -7.6, "spread": 0.8}}, "at_400_C": {"perfect crystal": {"r²SCAN": 1.5, "PBEsol": 1.9, "RPBE": 1.8, "spread": 0.4}}}}, "structures": {"of": "Ta in place of Al, with one Al vacancy, at the interface, relaxed in r²SCAN", "cell_A": [[8.6688, 5.0049, 0.0], [-8.6688, 5.0049, 0.0], [-0.9895, 0.6145, 26.0755]], "interface_at_z_A": 13.04, "symbols": "Sc Sc Sc Si Si Si Si O O O O O O O O Al Al Al Al Al Al Al Al Al Sc Sc Sc Sc Sc Sc Sc Sc Sc Sc Sc Sc Sc Sc Sc O O O O O O O O Si Si Si Si O O O O O O O O Si Si Si Si O O O O O O O O Si Si Si Si O O O O O O O O Si Si Si Si O O O O O O O O Sc Sc Al Al Al Al Al Al Al Al Al Al Al Al Al Al Al Al Al Al Al Al Al Al Al Al Al Al Al Al Al Al Al Al Al Al Al Al Al Al Al Al Al Al Al Al Al Al Al Al Al Ta", "lowest_form_A": [[6.62, 5.9, 24.07], [3.77, 0.8, 24.43], [0.77, 5.94, 24.16], [2.35, 1.06, 21.57], [6.81, -1.49, 21.54], [7.24, 3.11, 21.75], [2.38, 6.01, 21.69], [2.1, 2.58, 21.96], [6.52, -0.01, 22.06], [7.32, 4.43, 22.68], [1.9, 7.37, 22.42], [2.56, 5.07, 23.05], [7.75, 2.05, 22.97], [7.21, -2.46, 22.8], [2.21, 0.18, 22.99], [-0.45, 3.31, 24.2], [0.95, 0.93, 24.43], [4.86, -1.76, 24.42], [5.02, 3.24, 24.4], [6.53, 0.67, 23.71], [2.22, 3.28, 23.62], [2.31, 8.43, 23.85], [3.84, 5.72, 24.38], [-0.73, 8.46, 24.28], [1.81, 8.49, 0.43], [7.59, -1.4, 0.39], [4.66, 3.51, 0.63], [4.68, 6.86, 2.9], [1.8, 1.89, 2.87], [7.59, 1.89, 2.87], [7.56, 5.22, 5.23], [4.69, 0.2, 5.23], [1.8, 5.22, 5.24], [1.79, 8.57, 7.52], [7.58, -1.44, 7.59], [4.66, 3.54, 7.61], [4.7, 6.91, 10.07], [1.78, 1.85, 9.87], [7.51, 1.89, 9.83], [3.41, 3.06, 13.68], [-0.29, 5.4, 13.65], [0.35, -0.06, 13.3], [4.21, -2.21, 13.36], [0.72, 3.0, 13.44], [5.32, 1.3, 13.36], [6.3, 6.27, 13.79], [1.56, 7.83, 14.26], [0.31, 4.2, 14.5], [4.37, 2.07, 14.47], [4.98, 6.85, 14.48], [0.57, 9.02, 14.65], [3.58, 0.82, 15.14], [7.88, -1.57, 15.39], [7.8, 3.47, 15.14], [3.89, 5.77, 15.01], [1.51, 4.71, 15.44], [5.3, 2.81, 15.55], [5.36, -2.22, 15.74], [1.14, 0.03, 15.79], [2.57, 0.52, 16.37], [6.71, -1.75, 16.48], [6.66, 3.31, 16.26], [2.77, 5.43, 16.13], [2.44, 1.86, 17.25], [6.4, -0.32, 17.14], [6.36, 4.73, 16.97], [2.32, 6.8, 16.9], [3.32, 4.39, 17.24], [7.12, 2.22, 17.36], [7.18, -2.85, 17.58], [3.19, -0.68, 17.24], [2.85, 3.14, 18.16], [6.98, 0.81, 18.13], [6.98, 5.66, 18.14], [2.81, 7.93, 17.93], [4.08, 2.78, 19.14], [-0.24, 5.38, 18.67], [-0.28, 10.02, 18.58], [4.14, 7.4, 18.66], [1.56, 3.52, 19.03], [5.92, 0.92, 19.34], [5.98, 5.7, 19.42], [1.65, 8.22, 19.02], [0.46, 4.43, 19.77], [4.9, 1.84, 20.18], [4.85, 6.74, 19.94], [0.58, 9.22, 19.69], [3.86, 0.89, 20.98], [-0.64, 3.48, 20.46], [-0.4, 8.24, 20.53], [3.73, 5.98, 20.83], [1.14, 5.4, 20.87], [5.77, 2.77, 21.19], [5.5, -2.12, 20.84], [1.3, 0.35, 20.57], [4.46, -0.38, 12.37], [7.94, -3.42, 12.81], [3.25, 1.01, 0.58], [4.7, -1.46, 0.63], [0.34, 1.07, 0.5], [0.36, 6.05, 0.49], [1.83, 3.6, 0.49], [6.13, 1.07, 0.62], [6.17, 6.03, 0.57], [7.55, 3.57, 0.47], [3.31, 6.04, 0.42], [6.15, -0.65, 2.89], [7.59, -3.12, 2.85], [3.23, -0.64, 2.88], [3.22, 4.39, 2.88], [4.69, 1.86, 2.92], [0.35, 4.38, 2.85], [0.35, 9.4, 2.85], [1.8, 6.87, 2.85], [6.13, 4.38, 2.92], [0.35, 2.73, 5.23], [1.79, 0.22, 5.2], [6.14, -2.29, 5.24], [6.12, 2.71, 5.23], [7.58, 0.22, 5.23], [3.24, 2.72, 5.24], [3.26, 7.7, 5.25], [4.68, 5.22, 5.27], [0.35, 7.72, 5.21], [3.23, 1.04, 7.55], [4.7, -1.47, 7.57], [0.3, 1.04, 7.58], [0.42, 6.06, 7.65], [1.79, 3.57, 7.61], [6.09, 1.02, 7.57], [6.09, 6.06, 7.64], [7.53, 3.57, 7.54], [3.18, 6.05, 7.77], [6.17, -0.64, 10.05], [7.57, -3.12, 9.96], [3.27, -0.66, 9.78], [3.16, 4.46, 10.16], [4.61, 1.83, 9.92], [0.43, 4.46, 9.95], [0.25, 9.36, 9.85], [6.09, 4.38, 10.1], [0.07, 6.24, 12.17], [2.5, 7.5, 12.78], [6.22, 2.1, 12.05], [2.23, 2.77, 12.42], [1.66, -0.06, 11.96], [1.76, 7.0, 10.24]], "top_of_the_easiest_route_A": [[6.62, 5.9, 24.07], [3.77, 0.8, 24.43], [0.77, 5.94, 24.16], [2.35, 1.06, 21.57], [6.81, -1.49, 21.54], [7.24, 3.11, 21.75], [2.38, 6.01, 21.69], [2.1, 2.58, 21.96], [6.52, -0.01, 22.06], [7.32, 4.43, 22.68], [1.9, 7.37, 22.42], [2.56, 5.07, 23.05], [7.75, 2.05, 22.97], [7.21, -2.46, 22.8], [2.21, 0.18, 22.99], [-0.45, 3.31, 24.2], [0.95, 0.93, 24.43], [4.86, -1.76, 24.42], [5.02, 3.24, 24.4], [6.53, 0.67, 23.71], [2.22, 3.28, 23.62], [2.31, 8.43, 23.85], [3.84, 5.72, 24.38], [-0.73, 8.46, 24.28], [1.82, 8.53, 0.45], [7.6, -1.36, 0.39], [4.69, 3.55, 0.65], [4.71, 6.93, 2.91], [1.83, 1.96, 2.88], [7.61, 1.96, 2.88], [7.61, 5.33, 5.24], [4.73, 0.29, 5.27], [1.83, 5.32, 5.24], [1.81, 8.65, 7.62], [7.64, -1.31, 7.65], [4.72, 3.64, 7.52], [4.66, 7.0, 10.07], [1.87, 2.0, 10.06], [7.64, 2.04, 9.92], [3.17, 2.78, 14.29], [-0.47, 5.6, 13.95], [-0.44, 0.33, 13.56], [3.92, -1.74, 13.74], [0.56, 3.16, 13.48], [5.12, 1.3, 13.28], [5.53, 6.22, 13.54], [0.96, 8.14, 13.16], [0.06, 4.25, 14.58], [4.52, 2.01, 14.64], [4.44, 6.98, 14.53], [0.49, 9.26, 14.28], [4.18, 0.79, 15.65], [7.46, -1.71, 15.08], [8.3, 3.46, 15.42], [3.33, 5.88, 15.0], [1.11, 4.56, 15.76], [5.7, 2.93, 15.22], [5.18, -2.57, 15.9], [1.69, 0.07, 15.04], [2.73, 0.4, 16.25], [6.55, -1.92, 16.44], [6.91, 3.26, 16.22], [2.48, 5.28, 16.24], [2.31, 1.62, 17.25], [6.41, -0.49, 17.12], [6.45, 4.61, 16.98], [2.11, 6.52, 17.2], [3.26, 4.14, 17.1], [7.1, 2.07, 17.29], [7.26, -2.94, 17.47], [2.93, -0.95, 17.07], [2.78, 2.94, 18.09], [6.95, 0.68, 18.09], [7.03, 5.6, 18.12], [2.72, 7.78, 18.0], [4.04, 2.64, 19.07], [-0.27, 5.3, 18.67], [-0.22, 9.97, 18.57], [4.14, 7.37, 18.64], [1.54, 3.44, 18.99], [5.89, 0.82, 19.3], [6.01, 5.7, 19.39], [1.72, 8.2, 19.18], [0.48, 4.37, 19.76], [4.9, 1.77, 20.14], [4.86, 6.73, 19.93], [0.6, 9.22, 19.73], [3.86, 0.87, 21.0], [-0.62, 3.46, 20.5], [-0.39, 8.25, 20.55], [3.75, 5.99, 20.85], [1.19, 5.37, 20.82], [5.79, 2.73, 21.12], [5.52, -2.12, 20.81], [1.27, 0.4, 20.58], [4.1, -0.3, 12.45], [7.51, -3.04, 13.04], [3.26, 1.06, 0.57], [4.72, -1.41, 0.64], [0.35, 1.11, 0.51], [0.37, 6.09, 0.5], [1.85, 3.64, 0.5], [6.14, 1.11, 0.62], [6.19, 6.07, 0.57], [7.57, 3.61, 0.48], [3.33, 6.08, 0.42], [6.18, -0.58, 2.91], [7.61, -3.05, 2.86], [3.26, -0.57, 2.9], [3.25, 4.46, 2.89], [4.72, 1.92, 2.93], [0.37, 4.45, 2.86], [0.38, 9.46, 2.87], [1.82, 6.95, 2.87], [6.17, 4.46, 2.92], [0.38, 2.82, 5.25], [1.82, 0.31, 5.26], [6.18, -2.19, 5.27], [6.18, 2.8, 5.24], [7.62, 0.3, 5.26], [3.26, 2.8, 5.24], [3.27, 7.81, 5.26], [4.72, 5.33, 5.26], [0.39, 7.83, 5.24], [3.26, 1.14, 7.6], [4.74, -1.37, 7.65], [0.37, 1.17, 7.64], [0.43, 6.17, 7.65], [1.83, 3.63, 7.6], [6.16, 1.14, 7.62], [6.18, 6.18, 7.66], [7.6, 3.68, 7.57], [3.28, 6.17, 7.63], [6.22, -0.54, 10.21], [7.61, -2.98, 10.06], [3.3, -0.51, 9.83], [3.39, 4.43, 9.76], [4.73, 1.91, 9.88], [0.51, 4.67, 10.05], [2.42, 5.34, 11.89], [6.19, 4.53, 9.96], [-0.16, 6.72, 12.66], [4.99, 4.88, 12.37], [5.98, 2.46, 12.13], [2.22, 2.79, 12.81], [0.22, -0.41, 9.92], [1.68, 7.68, 10.99]]}, "run_times": ["search for forms and paths on the learned potential PET-MAD (147 atoms): 5,359 s on 16 vCPUs (Intel Xeon).", "r²SCAN relaxations of forms, paths and saddles in the DFT code, 18 runs (147 atoms): 10 to 206 s each on one H100.", "force constants on the learned potential PET-MAD, from which DFT's optimiser starts, 12 runs (147 atoms): 43 to 445 s each on 8 vCPUs (AMD EPYC, Intel Xeon).", "search for forms and paths on the learned potential PET-MAD, 17 runs (107 to 147 atoms): 3 to 1,997 s each on 8 vCPUs (AMD EPYC, Intel Xeon).", "r²SCAN single point, with a search for lower electronic states, in the DFT code, 5 runs (147 atoms): 37 to 52 s each on one H100.", "PBEsol stresses of the perfect crystal, for its lattice, in the DFT code (4 atoms): 5 s on 16 vCPUs (AMD EPYC).", "PBEsol single point, with a search for lower electronic states, in the DFT code, 2 runs (147 atoms): 20 to 21 s each on one H100.", "RPBE stresses of the perfect crystal, for its lattice, in the DFT code (4 atoms): 5 s on 16 vCPUs (AMD EPYC).", "RPBE single point, with a search for lower electronic states, in the DFT code, 2 runs (147 atoms): 21 to 30 s each on one H100.", "r²SCAN single point, with a search for lower electronic states, in the DFT code (148 atoms): 692 s on 16 vCPUs (AMD EPYC).", "PBEsol single point, with a search for lower electronic states, in the DFT code (148 atoms): 256 s on 16 vCPUs (AMD EPYC).", "RPBE single point, with a search for lower electronic states, in the DFT code (148 atoms): 283 s on 16 vCPUs (AMD EPYC).", "r²SCAN relaxations of forms, paths and saddles in the DFT code, 3 runs (107 atoms): 141 to 244 s each on 8 vCPUs (AMD EPYC, AMD EPYC 9755, Intel Xeon 6975P-C).", "r²SCAN single point, with a search for lower electronic states, in the DFT code, 4 runs (107 to 108 atoms): 405 to 1,240 s each on 8 vCPUs (AMD EPYC, AMD EPYC 9755).", "PBEsol single point, with a search for lower electronic states, in the DFT code, 3 runs (107 to 108 atoms): 174 to 219 s each on 8 vCPUs (AMD EPYC, AMD EPYC 9755).", "RPBE single point, with a search for lower electronic states, in the DFT code, 3 runs (107 to 108 atoms): 138 to 325 s each on 8 vCPUs (AMD EPYC, AMD EPYC 9755)."]}